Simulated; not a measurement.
{"series": "Adsorption of Mo(C6H6)2 on H-ended (100) faces", "what_changes": "the semiconductor", "about": "These values are gathered from the members' own records, and the series may have further members that aren't given here. A pair of members is compared in the methods that have both. The methods disagree on it if two put it in opposite orders, each by more than any stated margin, and it's otherwise too close to tell if one is within that margin. Signs are counted likewise. A percentage is null where the mean size is within the margin. Agreement between methods doesn't show that they're right.", "quantities": [{"quantity": "adsorption energy, in eV", "methods_and_checks": ["Plane-wave PAW DFT, with one adsorbate in a periodic slab's cell. A learned potential proposed the poses, r²SCAN+rVV10 relaxed the best, and the other functionals took its lowest structure, which they relaxed again on metals and left as it was elsewhere, so another form may be lower in them. Each value is for the lowest structure found in which the adsorbate stays whole, counted from the clean slab and the free adsorbate, and is negative for binding. A member that reacted in every start, or in effect in its lowest structure, is missing. Reactions weren't searched for and no barrier was calculated, so a member with no remark on a lower product may be only metastable too. Members can also differ in their cell, as each one's coverage shows, and unlike surfaces in their slab's thickness and in how fully they're ended."], "members": [{"member": "diamond(100)-(2×1), with one H on each dimer atom", "note": "1.0 per nm²; no bond to the surface; its class is unchecked against measurements", "r²SCAN+rVV10": -0.51, "rev-vdW-DF2": -0.42, "RPBE-D3": -0.49, "HSE06-D3": -0.54, "ωB97M-V": -0.63}, {"member": "Si(100)-(2×1), with one H on each dimer atom", "note": "0.8 per nm²; no bond to the surface; its class is unchecked against measurements; its own record has a doubt", "r²SCAN+rVV10": -0.59, "rev-vdW-DF2": -0.57, "RPBE-D3": -0.56, "HSE06-D3": -0.71}, {"member": "Si₀.₅Ge₀.₅(100)-(2×1), with one H on each dimer atom", "note": "0.8 per nm²; no bond to the surface; its class is unchecked against measurements; its own record has a doubt", "r²SCAN+rVV10": -0.6, "rev-vdW-DF2": -0.55, "RPBE-D3": -0.57, "HSE06-D3": -0.73}], "agreement": {"margin": 0.05, "all methods": {"on_each_member's_sign": {"agree": 3, "disagree": 0}, "on_each_pair's_order": {"agree": 2, "disagree": 0, "too_close_to_tell": 1}}, "rev-vdW-DF2 against r²SCAN+rVV10": {"on_each_member's_sign": {"agree": 3, "disagree": 0}, "on_each_pair's_order": {"agree": 2, "disagree": 0, "too_close_to_tell": 1}, "mean_difference": 0.0533, "mean_absolute_difference_as_percent_of_the_mean_size": 9.4, "mean_absolute_difference_in_changes_between_members_as_percent_of_their_mean_size": 77.8}, "RPBE-D3 against r²SCAN+rVV10": {"on_each_member's_sign": {"agree": 3, "disagree": 0}, "on_each_pair's_order": {"agree": 2, "disagree": 0, "too_close_to_tell": 1}, "mean_difference": 0.0267, "mean_absolute_difference_as_percent_of_the_mean_size": 4.7, "mean_absolute_difference_in_changes_between_members_as_percent_of_their_mean_size": 11.1}, "HSE06-D3 against r²SCAN+rVV10": {"on_each_member's_sign": {"agree": 3, "disagree": 0}, "on_each_pair's_order": {"agree": 2, "disagree": 0, "too_close_to_tell": 1}, "mean_difference": -0.0933, "mean_absolute_difference_as_percent_of_the_mean_size": 16.5, "mean_absolute_difference_in_changes_between_members_as_percent_of_their_mean_size": 111.1}}}]}